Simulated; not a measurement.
{"formula": "BaPbSi3O9", "space_group": "P-6c2", "property": "orbital make-up of the electronic states", "method": {"name": "r²SCAN, with Löwdin's projections of the states", "program": "our DFT code", "known_error": "In our tests on 61 crystals, our DFT code and VASP agreed within 0.05 eV on a centre and 1 point on a share nine times in ten, but another choice of orbitals often changes a share by 10 to 60% of itself, and typically moves a centre by 0.1 eV, or by 0.3 for an early metal's d and 0.7 for a metal's p."}, "notes": ["Our DFT code projects the states on free atoms' orbitals, made orthogonal by Löwdin's method, and our own script averages over energy, so counts and shares are approximate.", "A shell's centre is the mean energy of the middle 80% of its filled states, over all its element's atoms, and its marks are the means around their 10% and 90% points. Its count includes its share of the bonds, so a formally empty shell has one too.", "What a shell has below the lowest energy that is counted, as in the 2s bands of N, O and F, is left out, so its count can be short.", "Energies are from the valence-band top, and states are counted down to −12 eV, or −17 for Ba 5p and Pb 6s. A shell may have gaps between its marks, so its centre is a mean and needn't be a level. Weight in a distant band can pull a mark far out, and the centre too.", "The shares of the highest filled and the lowest empty state are means over any states that are degenerate with them. Those within 0.3 eV can differ, since a flatter band nearby can outweigh that state.", "The rest of the states lies in shells that aren't named, such as most elements' outer s, or in no orbital, as between the atoms. Most metals' empty p shells aren't projected on, so their neighbours' counts and shares take in part of that weight.", "The empty d shell of Ba is projected on for the shares, and not for the counts.", "The d shell of Ba is wide enough to take in part of the neighbours' states, so its weight in the filled states can be too high.", "These states are calculated without spin–orbit coupling, which would split Ba 5p and Pb 6p.", "The remaining notes are on the crystal's structure and ground state.", "The gap in r²SCAN is typically 20 to 30% too narrow, by our tests."], "structure": {"cell": {"a": 6.845, "c": 10.026}, "sites": [["Ba", "2a", 0, 0, 0], ["Pb", "2c", "1/3", "2/3", 0], ["Si", "6k", 0.4458, 0.0569, 0.25], ["O", "6k", 0.423, 0.2852, 0.25], ["O", "12l", 0.0775, 0.3965, 0.116]], "relaxed_in": "r²SCAN", "starting_structure": "a guess, made by putting other elements into another crystal's structure, and relaxing or resizing it with learned potentials"}, "values": {"filled_shells": {"Ba 5p": {"electrons_per_atom": 5.9, "centre_eV": -10.19, "lower_mark_eV": -10.3, "upper_mark_eV": -9.4}, "Pb 6s": {"electrons_per_atom": 0.8, "centre_eV": -7.44, "lower_mark_eV": -8.5, "upper_mark_eV": -4.9}, "Pb 6p": {"electrons_per_atom": 0.9, "centre_eV": -3.95, "lower_mark_eV": -5.6, "upper_mark_eV": -2.0}, "Si 3p": {"electrons_per_atom": 0.9, "centre_eV": -4.16, "lower_mark_eV": -6.7, "upper_mark_eV": -1.8}, "O 2p": {"electrons_per_atom": 5.1, "centre_eV": -2.41, "lower_mark_eV": -6.0, "upper_mark_eV": -0.5}}, "shares_within_0.3_eV_of_the_valence_band_top_percent": {"O 2p": 98, "the rest": 1}, "shares_within_0.3_eV_of_the_conduction_band_bottom_percent": {"Pb 6s": 39, "O 2p": 31, "Si 3p": 3, "Ba 5d": 2, "the rest": 25}, "shares_of_the_highest_filled_state_percent": {"O 2p": 99, "the rest": 1}, "shares_of_the_lowest_empty_state_percent": {"Pb 6s": 35, "O 2p": 27, "Ba 5d": 2, "Si 3p": 2, "the rest": 34}}, "ground_state": {"method": "r²SCAN", "program": "our DFT code", "energy_above_hull_meV_per_atom": 0, "magnetic_order": "none"}, "notes_on_the_results": {"notes": ["The highest energy at which Ba 5p holds most of the states is −10.09 eV, and the next band begins 1.45 eV above that."]}, "run_times": {"this_property": ["Our DFT code, r²SCAN single point with density of states, 2 runs (28 atoms, 75 k-points, 600-point k-mesh for the density of states): 28 to 55 s each on 16 vCPUs.", "Of these, the runs added for the analysis of the shells (methods run: r²SCAN) used 15 vCPU-minutes.", "Of these, the runs added for the analysis of the band edges (methods run: r²SCAN) used 7.5 vCPU-minutes.", "A calculation may also rest on runs that weren't added for it."]}}